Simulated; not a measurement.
{"material": "Pna2₁ CdP₂(100) on I4₁/amd In₂S₃(001)", "family": "junctions of semiconductors and insulators", "design": {"substrate": "In2S3", "film": "CdP2", "fit": 1}, "method": "One abrupt interface between two stoichiometric slabs in vacuum, at 0 K, with the film strained to the substrate. Indices are on the axes of each space group's standard setting. Each crystal was relaxed beforehand in r²SCAN+rVV10 in VASP. The learned potential PET-MAD ranked its faces and endings, and with D3 chose the arrangement, and but for magnetic metals and some other magnets set the film's thinning and inner displacements and each slab's far face, which DFT holds as they are. r²SCAN+rVV10 in our DFT code (PAW, 480 eV, dipole correction) relaxed up to 6 Å on each side of the interface, and the same atoms of each slab alone, for up to three pairs of endings. The values are those of the pair with the highest work of separation less the cost of its two cuts, which is the potential's less what the bare slabs gain in DFT. Band edges are those of the unstrained bulk crystals in HSE06, plus any spin–orbit shift from r²SCAN in VASP, lined up by the atoms' potentials in each slab's middle, and followed to the interface along any field there.", "check_against_measurements": {"summary": "The valence offsets were compared with published measurements on 103 pairs, whatever face was measured, and the conduction offsets on 40, many of them derived from measured gaps. They were 0.91 and 0.93 eV off (root mean square). Half of the valence offsets were within 0.38 eV, but 19 missed by over 1 eV, and the worst by 3.9 eV. Sorted afterwards, those with a face that is said to be made neutral by a partly filled plane, or with a warning of a field, did no better than predicting no change, and those with a gap of over 6 eV were about 1.2 eV off. The work and the dipole are unchecked. About a fifth of the library was added after this comparison: most of its magnets, ordered alloys and semimetals, every crystal of over 24 atoms, and those with Pr, Nd or a noble gas.", "properties": {"valence offset": {"bar": "missed, with a mean error in a change of 0.92 eV, against a bar of 0.35 and 1.76 for predicting no change", "least_change_taken_as_resolved": "0.95 eV"}, "conduction offset": {"bar": "missed, with a mean error in a change of 0.70 eV, against a bar of 0.35 and 1.42 for predicting no change", "least_change_taken_as_resolved": "0.95 eV"}}}, "known_limit": "Our DFT code often warns that a k-mesh, which is shifted off Γ, lacks the crystal's symmetry. For 107 bulk crystals with that warning, the HSE06 gaps were within 0.1 eV of VASP's. Its effect on the slabs is untested.", "warnings": ["Only those faces of In₂S₃ that have small cells were tried, so it may have one of lower energy.", "Nothing tests how far the two crystals would react in time, or whether this interface could be grown. Other faces, endings or oxygen contents can give very different values."], "substrate": {"formula": "In2S3", "space_group": "I4_1/amd", "lattice_lengths_A": [7.643, 7.643, 32.488], "face": "(001)", "cells_in_the_ending": 1, "outer_planes_before_relaxing": "In₂S₄, In at 1.3 Å, In₂S₄ at 2.8 Å", "on_the_relaxed_bare_face": "each element's outermost atom lies at a depth of 0.0 Å for S and 0.6 Å for In", "hse06_gap_eV": 1.93, "r2scan_rvv10_gap_without_spin_orbit_coupling_eV": 1.45, "spin_orbit_coupling_included": true, "bare_ionisation_energy_eV": 6.75, "bare_electron_affinity_eV": 4.82}, "film": {"formula": "CdP2", "space_group": "Pna2_1", "lattice_lengths_A": [9.919, 5.402, 5.17], "face": "(100)", "cells_in_the_ending": 1, "outer_planes_before_relaxing": "Cd, P at 0.3 Å, P₂ at 1.5 Å, P at 2.7 Å", "on_the_relaxed_bare_face": "each element's outermost atom lies at a depth of 0.0 Å for P and 0.3 Å for Cd", "note": "The lattice lengths are the unstrained crystal's, and the bare levels the strained film's.", "hse06_gap_eV": 2.12, "r2scan_rvv10_gap_without_spin_orbit_coupling_eV": 1.6, "spin_orbit_coupling_included": true, "bare_ionisation_energy_eV": 5.11, "bare_electron_affinity_eV": 2.99}, "fit": "2 cells of CdP₂(100) on 1 of In₂S₃(001), with [011] along [010], in 58.4 Å² and 108 atoms; the film is strained by +4.5% and +0.0% in the plane and −1.8% along its normal", "values": {"valence_offset_eV": 1.24, "conduction_offset_eV": 1.43, "work_of_separation_J_per_m2": 0.54, "shortest_distance_across_A": 2.61, "interface_dipole_eV": -0.4, "alignment": "staggered (type II), with the lower conduction edge in In₂S₃ and the higher valence edge in CdP₂"}, "standard_errors": {}, "definitions": {"valence_offset_eV": "The film's valence edge less the substrate's.", "conduction_offset_eV": "The film's conduction edge less the substrate's.", "work_of_separation_J_per_m2": "The energy to part the interface into two relaxed slabs, with the film still strained.", "shortest_distance_across_A": "The shortest distance between an atom of the substrate and one of the film.", "interface_dipole_eV": "How far joining raises the film's levels against the substrate's, from where a common vacuum level puts them."}, "search": ["the learned potential PET-MAD, with D3's dispersion, relaxed 32 placings, and has a work of separation of 0.57 J/m² for this one", "In₂S₃ ends, before relaxing and in one cell of its face, in In₂S₄, In at 1.3 Å, In₂S₄ at 2.8 Å", "CdP₂ ends, before relaxing and in one cell of its face, in Cd, P at 0.3 Å, P₂ at 1.5 Å, P at 2.7 Å"], "other_endings": [], "bonding": "shortest distance across 2.61 Å (P–In, the film's atom first); contacts within 1.17 times their covalent radii and 0.7 Å of both atoms' shortest: P–In 1.7 per nm² at 2.61 Å", "structure": {"cell_A": [[7.643, 0.0, 0.0], [0.0, 7.643, 0.0], [0.0, 0.0, 56.0]], "symbols": "S S In In S S In S S In In S S In S S In In S S S S In In S S In S S In In S S In S S In In S S S S In In S S In S S In In S S In S S In In S S Cd P P P P Cd Cd P P P P Cd Cd P P P P Cd Cd P P P P Cd Cd P P P P Cd Cd P P P P Cd Cd P P P P Cd Cd P P P P Cd", "substrate_atoms": 60, "positions_from_the_learned_potential_A": [[2.12, 3.82, 7.2], [5.52, 3.82, 7.21], [3.82, 5.73, 7.76], [3.82, 1.91, 7.77], [5.58, 7.64, 7.64], [2.06, 7.64, 7.64], [7.64, 3.82, 8.53], [3.82, 5.84, 10.29], [3.82, 1.8, 10.29], [5.81, 0.0, 10.18], [1.83, 7.64, 10.18], [0.0, 1.9, 10.19], [7.64, 5.74, 10.18], [3.82, 3.82, 11.67], [5.8, 0.0, 12.74], [1.84, 0.0, 12.74], [0.0, 1.76, 12.87], [0.0, 5.88, 12.87], [1.74, 3.82, 13.01], [5.9, 3.82, 13.01], [7.64, 2.08, 15.49], [7.64, 5.56, 15.49], [2.06, 3.82, 15.64], [5.58, 3.82, 15.64], [3.82, 5.66, 15.77], [3.82, 1.98, 15.77], [0.0, 0.0, 16.84], [1.96, 3.82, 18.28], [5.68, 3.82, 18.28], [3.82, 5.73, 18.31], [3.82, 1.91, 18.31], [5.68, 7.64, 18.34], [1.96, 7.64, 18.34], [0.0, 3.82, 19.79], [3.82, 5.8, 20.86], [3.82, 1.84, 20.86], [5.58, 0.0, 20.99], [2.06, 0.0, 20.99], [0.0, 1.74, 21.14], [0.0, 5.9, 21.14], [5.9, 7.64, 23.61], [1.74, 7.64, 23.61], [7.64, 2.06, 23.76], [7.64, 5.58, 23.76], [1.84, 3.82, 23.89], [5.8, 3.82, 23.89], [3.82, 7.54, 24.93], [7.62, 1.96, 26.43], [0.02, 5.72, 26.46], [1.87, 3.83, 26.42], [5.8, 3.88, 26.42], [3.82, 5.62, 26.52], [3.85, 2.0, 26.28], [7.58, 0.05, 28.03], [2.01, 3.65, 28.98], [5.62, 3.74, 29.03], [3.76, 5.54, 29.18], [3.83, 1.81, 28.75], [5.49, 7.58, 29.36], [2.08, 7.62, 29.33], [7.29, 0.26, 48.49], [7.35, 5.37, 48.8], [1.44, 5.21, 47.5], [1.78, 1.19, 47.42], [2.09, 6.99, 46.31], [4.66, 6.99, 45.98], [0.86, 6.98, 44.09], [5.91, 6.99, 43.77], [1.71, 4.98, 42.65], [1.51, 1.37, 42.59], [3.52, 5.54, 41.46], [3.51, 0.5, 41.14], [7.34, 0.51, 39.22], [7.34, 5.55, 38.9], [1.51, 5.19, 37.77], [1.71, 1.16, 37.71], [2.09, 6.99, 36.59], [4.68, 6.99, 36.26], [0.87, 6.95, 34.36], [5.95, 6.97, 34.08], [1.65, 4.99, 32.81], [1.44, 1.43, 32.99], [3.56, 5.59, 31.82], [3.44, 0.48, 31.84], [3.47, 4.09, 48.49], [3.53, 1.55, 48.8], [5.26, 1.38, 47.5], [5.6, 5.01, 47.42], [5.92, 3.17, 46.31], [0.84, 3.17, 45.98], [4.68, 3.16, 44.09], [2.09, 3.17, 43.77], [5.53, 1.16, 42.65], [5.33, 5.19, 42.59], [7.34, 1.72, 41.46], [7.34, 4.33, 41.14], [3.52, 4.33, 39.22], [3.52, 1.72, 38.9], [5.33, 1.37, 37.77], [5.53, 4.99, 37.71], [5.91, 3.17, 36.59], [0.86, 3.16, 36.26], [4.67, 3.21, 34.36], [2.07, 3.26, 34.06], [5.62, 1.19, 33.0], [5.4, 5.19, 32.83], [7.38, 1.51, 31.68], [7.28, 4.03, 31.26]], "relaxed_positions_A": [[2.12, 3.82, 7.2], [5.52, 3.82, 7.21], [3.82, 5.73, 7.76], [3.82, 1.91, 7.77], [5.58, 7.64, 7.64], [2.06, 7.64, 7.64], [7.64, 3.82, 8.53], [3.82, 5.84, 10.29], [3.82, 1.8, 10.29], [5.81, 0.0, 10.18], [1.83, 7.64, 10.18], [0.0, 1.9, 10.19], [7.64, 5.74, 10.18], [3.82, 3.82, 11.67], [5.8, 0.0, 12.74], [1.84, 0.0, 12.74], [0.0, 1.76, 12.87], [0.0, 5.88, 12.87], [1.74, 3.82, 13.01], [5.9, 3.82, 13.01], [7.64, 2.08, 15.49], [7.64, 5.56, 15.49], [2.06, 3.82, 15.64], [5.58, 3.82, 15.64], [3.82, 5.66, 15.77], [3.82, 1.98, 15.77], [0.0, 0.0, 16.84], [1.96, 3.82, 18.28], [5.68, 3.82, 18.28], [3.82, 5.73, 18.31], [3.82, 1.91, 18.31], [5.68, 7.64, 18.34], [1.96, 7.64, 18.34], [0.0, 3.82, 19.79], [3.82, 5.8, 20.86], [3.82, 1.84, 20.86], [5.58, 0.0, 20.99], [2.06, 0.0, 20.99], [0.0, 1.74, 21.14], [0.0, 5.9, 21.14], [5.9, 7.64, 23.61], [1.74, 7.64, 23.61], [7.64, 2.06, 23.76], [7.64, 5.58, 23.76], [1.84, 3.82, 23.89], [5.8, 3.82, 23.89], [3.82, 7.53, 24.96], [7.62, 1.94, 26.41], [0.0, 5.71, 26.45], [1.86, 3.83, 26.43], [5.78, 3.86, 26.44], [3.81, 5.61, 26.52], [3.83, 1.99, 26.28], [7.58, 0.04, 28.04], [1.99, 3.63, 28.98], [5.61, 3.7, 29.02], [3.76, 5.5, 29.22], [3.81, 1.79, 28.77], [5.48, 7.56, 29.34], [2.07, 7.58, 29.3], [7.28, 0.32, 48.55], [7.34, 5.43, 48.86], [1.43, 5.26, 47.57], [1.77, 1.24, 47.49], [2.09, 7.04, 46.37], [4.66, 7.04, 46.05], [0.85, 7.03, 44.16], [5.9, 7.04, 43.84], [1.7, 5.03, 42.71], [1.5, 1.42, 42.65], [3.51, 5.6, 41.52], [3.51, 0.56, 41.2], [7.33, 0.56, 39.29], [7.33, 5.6, 38.97], [1.5, 5.24, 37.84], [1.7, 1.22, 37.78], [2.08, 7.05, 36.65], [4.67, 7.04, 36.33], [0.87, 7.01, 34.41], [5.94, 7.01, 34.12], [1.7, 5.05, 32.84], [1.48, 1.47, 33.0], [3.6, 5.61, 31.82], [3.52, 0.52, 31.91], [3.46, 4.14, 48.55], [3.52, 1.6, 48.86], [5.26, 1.44, 47.57], [5.6, 5.07, 47.49], [5.91, 3.22, 46.37], [0.83, 3.22, 46.05], [4.68, 3.21, 44.16], [2.08, 3.22, 43.84], [5.52, 1.21, 42.71], [5.32, 5.24, 42.65], [7.33, 1.78, 41.52], [7.33, 4.38, 41.2], [3.51, 4.38, 39.29], [3.51, 1.78, 38.97], [5.32, 1.42, 37.84], [5.52, 5.04, 37.78], [5.9, 3.22, 36.65], [0.85, 3.22, 36.33], [4.68, 3.27, 34.41], [2.07, 3.31, 34.1], [5.69, 1.26, 33.03], [5.44, 5.22, 32.86], [7.42, 1.52, 31.67], [7.33, 4.06, 31.35]], "largest_force_eV_per_A": 0.03}, "run_times": ["structure search with the learned potential PET-MAD and D3 (108 atoms): 286 s on 16 vCPUs (AMD EPYC).", "r²SCAN+rVV10 potentials and edges of a bulk crystal in our DFT code, 2 runs (12 to 40 atoms): 7 to 16 s each on 16 vCPUs (AMD EPYC).", "HSE06 band edges of a bulk crystal in our DFT code (40 atoms): 16 s on 60 vCPUs (AMD EPYC).", "HSE06 band edges of a bulk crystal in our DFT code (12 atoms): 13 s on 16 vCPUs (AMD EPYC).", "r²SCAN+rVV10 relaxation of a slab in our DFT code, 3 runs (48 to 108 atoms): 41 to 192 s each on 16 vCPUs (AMD EPYC, Intel Xeon).", "r²SCAN+rVV10 single point of a slab in our DFT code, 3 runs (48 to 108 atoms): 41 to 162 s each on 16 vCPUs (AMD EPYC)."]}